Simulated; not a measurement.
{"series": "Wet etching by OH⁻, with no further water molecules: M(OH)₂(H₂O)–AsH₂", "what_changes": "the element M", "about": "These values are gathered from the members' own records, and the series may have further members that aren't given here. A pair of members is compared in the methods that have both. The methods disagree on it if two put it in opposite orders, each by more than any stated margin, and it's otherwise too close to tell if one is within that margin. Signs are counted likewise. A percentage is null where the mean size is within the margin. Agreement between methods doesn't show that they're right.", "quantities": [{"quantity": "the free-energy barrier at 25 °C, in kJ/mol, as the largest rise from the separate reactants, their complex or an intermediate", "methods_and_checks": ["Each cluster is a free molecule, whose name gives the bond that breaks after a dash, or as atoms 1 and 2 of its SMILES, and one step's rate isn't a film's etch rate. The functionals' values are def2-TZVPD single points by PySCF 2.15.1, in SMD water unless another continuum is named, on B3LYP-D4's structures, which a learned potential proposed, and with B3LYP-D4's vibrations. Any CCSD(T) is Psi4 1.11's DLPNO, with MP2's correction to the basis limit and ωB97M-V's solvation. The separate reactants are the cluster alone, and the etchant with its waters, each at 1 mol/L but for water, which is pure. Every method's barrier is along the path whose top is the lowest found by ωB97M-V, though it may start from a minimum beside that path, and every method's highest free energy is on that same path, which needn't be the lowest by the other methods. These calculations missed their check against measurements. ωB97M-V's barriers are 13 kJ/mol (17%) off on average for molecules in water, and order 49 of 53 clearly different pairs rightly, but its differences are about as far off as the measured ones are large. Against films' etch rates it's 27 kJ/mol (30%) off for Si, Ge and their compounds, and 44 (54%) too low for metals' oxides. It orders only 24 of 35 clear pairs of films rightly, and wrongly makes nitride faster than silica in dilute HF, and Ge slower than Si in H₂O₂.", "A metal starts with at most four neighbours here, fewer than it has in many solids, and so may react far more easily than its film. Its levels include its uptake of water, which is taken to be fast, so they aren't like for like with a nonmetal's. It can take up only the case's own few waters, which it shares with any second metal, so it may still have too few.", "The continuum alone hydrates a small ion too weakly, so with few waters the separate reactants lie too high, by tens of kJ/mol where there are none, and the levels above them are too low. The barrier can still be much higher, with so little water to carry a proton or hydrate the group that leaves.", "Water's own path also runs in such a bath, so a barrier above water's doesn't mean that this etchant slows the step."], "members": [{"member": "Ga(OH)₂(H₂O)–AsH₂", "note": "Hydrolysis.", "ωB97M-V": 95.1, "PBE0-D3(BJ)": 98.6, "r²SCAN-D4": 95.0, "LC-ωPBE-D3(BJ)": 102.4, "CCSD(T)": 99.7, "ωB97M-V in C-PCM": 91.0}, {"member": "In(OH)₂(H₂O)–AsH₂", "note": "Hydrolysis.", "ωB97M-V": 104.8, "PBE0-D3(BJ)": 105.3, "r²SCAN-D4": 101.9, "LC-ωPBE-D3(BJ)": 103.4, "CCSD(T)": 106.9, "ωB97M-V in C-PCM": 104.7}], "agreement": {"margin": 4.0, "all methods": {"on_each_member's_sign": {"agree": 2, "disagree": 0}, "on_each_pair's_order": {"agree": 0, "disagree": 0, "too_close_to_tell": 1}}, "PBE0-D3(BJ) against ωB97M-V": {"on_each_member's_sign": {"agree": 2, "disagree": 0}, "on_each_pair's_order": {"agree": 1, "disagree": 0}, "mean_difference": 2.0, "mean_absolute_difference_as_percent_of_the_mean_size": 2.0, "mean_absolute_difference_in_changes_between_members_as_percent_of_their_mean_size": 30.9}, "r²SCAN-D4 against ωB97M-V": {"on_each_member's_sign": {"agree": 2, "disagree": 0}, "on_each_pair's_order": {"agree": 1, "disagree": 0}, "mean_difference": -1.5, "mean_absolute_difference_as_percent_of_the_mean_size": 1.5, "mean_absolute_difference_in_changes_between_members_as_percent_of_their_mean_size": 28.9}, "LC-ωPBE-D3(BJ) against ωB97M-V": {"on_each_member's_sign": {"agree": 2, "disagree": 0}, "on_each_pair's_order": {"agree": 0, "disagree": 0, "too_close_to_tell": 1}, "mean_difference": 2.95, "mean_absolute_difference_as_percent_of_the_mean_size": 4.4, "mean_absolute_difference_in_changes_between_members_as_percent_of_their_mean_size": 89.7}, "CCSD(T) against ωB97M-V": {"on_each_member's_sign": {"agree": 2, "disagree": 0}, "on_each_pair's_order": {"agree": 1, "disagree": 0}, "mean_difference": 3.35, "mean_absolute_difference_as_percent_of_the_mean_size": 3.4, "mean_absolute_difference_in_changes_between_members_as_percent_of_their_mean_size": 25.8}, "ωB97M-V in C-PCM against ωB97M-V": {"on_each_member's_sign": {"agree": 2, "disagree": 0}, "on_each_pair's_order": {"agree": 1, "disagree": 0}, "mean_difference": -2.1, "mean_absolute_difference_as_percent_of_the_mean_size": 2.1, "mean_absolute_difference_in_changes_between_members_as_percent_of_their_mean_size": 41.2}}}, {"quantity": "the path's highest free energy above the separate reactants at 25 °C, in kJ/mol", "methods_and_checks": ["Each cluster is a free molecule, whose name gives the bond that breaks after a dash, or as atoms 1 and 2 of its SMILES, and one step's rate isn't a film's etch rate. The functionals' values are def2-TZVPD single points by PySCF 2.15.1, in SMD water unless another continuum is named, on B3LYP-D4's structures, which a learned potential proposed, and with B3LYP-D4's vibrations. Any CCSD(T) is Psi4 1.11's DLPNO, with MP2's correction to the basis limit and ωB97M-V's solvation. The separate reactants are the cluster alone, and the etchant with its waters, each at 1 mol/L but for water, which is pure. Every method's barrier is along the path whose top is the lowest found by ωB97M-V, though it may start from a minimum beside that path, and every method's highest free energy is on that same path, which needn't be the lowest by the other methods. These calculations missed their check against measurements. ωB97M-V's barriers are 13 kJ/mol (17%) off on average for molecules in water, and order 49 of 53 clearly different pairs rightly, but its differences are about as far off as the measured ones are large. Against films' etch rates it's 27 kJ/mol (30%) off for Si, Ge and their compounds, and 44 (54%) too low for metals' oxides. It orders only 24 of 35 clear pairs of films rightly, and wrongly makes nitride faster than silica in dilute HF, and Ge slower than Si in H₂O₂.", "A metal starts with at most four neighbours here, fewer than it has in many solids, and so may react far more easily than its film. Its levels include its uptake of water, which is taken to be fast, so they aren't like for like with a nonmetal's. It can take up only the case's own few waters, which it shares with any second metal, so it may still have too few.", "The continuum alone hydrates a small ion too weakly, so with few waters the separate reactants lie too high, by tens of kJ/mol where there are none, and the levels above them are too low. The barrier can still be much higher, with so little water to carry a proton or hydrate the group that leaves.", "Water's own path also runs in such a bath, so a barrier above water's doesn't mean that this etchant slows the step."], "members": [{"member": "Ga(OH)₂(H₂O)–AsH₂", "ωB97M-V": 1.8, "PBE0-D3(BJ)": 0.5, "r²SCAN-D4": -6.5, "LC-ωPBE-D3(BJ)": 6.9, "CCSD(T)": 4.8, "ωB97M-V in C-PCM": -38.5}, {"member": "In(OH)₂(H₂O)–AsH₂", "ωB97M-V": 31.1, "PBE0-D3(BJ)": 28.0, "r²SCAN-D4": 19.7, "LC-ωPBE-D3(BJ)": 29.8, "CCSD(T)": 30.4, "ωB97M-V in C-PCM": -11.7}], "agreement": {"margin": 4.0, "all methods": {"on_each_member's_sign": {"agree": 0, "disagree": 2}, "on_each_pair's_order": {"agree": 1, "disagree": 0}}, "PBE0-D3(BJ) against ωB97M-V": {"on_each_member's_sign": {"agree": 1, "disagree": 0, "too_close_to_tell": 1}, "on_each_pair's_order": {"agree": 1, "disagree": 0}, "mean_difference": -2.2, "mean_absolute_difference_as_percent_of_the_mean_size": 13.4, "mean_absolute_difference_in_changes_between_members_as_percent_of_their_mean_size": 6.1}, "r²SCAN-D4 against ωB97M-V": {"on_each_member's_sign": {"agree": 1, "disagree": 0, "too_close_to_tell": 1}, "on_each_pair's_order": {"agree": 1, "disagree": 0}, "mean_difference": -9.85, "mean_absolute_difference_as_percent_of_the_mean_size": 59.9, "mean_absolute_difference_in_changes_between_members_as_percent_of_their_mean_size": 10.6}, "LC-ωPBE-D3(BJ) against ωB97M-V": {"on_each_member's_sign": {"agree": 1, "disagree": 0, "too_close_to_tell": 1}, "on_each_pair's_order": {"agree": 1, "disagree": 0}, "mean_difference": 1.9, "mean_absolute_difference_as_percent_of_the_mean_size": 19.5, "mean_absolute_difference_in_changes_between_members_as_percent_of_their_mean_size": 21.8}, "CCSD(T) against ωB97M-V": {"on_each_member's_sign": {"agree": 1, "disagree": 0, "too_close_to_tell": 1}, "on_each_pair's_order": {"agree": 1, "disagree": 0}, "mean_difference": 1.15, "mean_absolute_difference_as_percent_of_the_mean_size": 11.2, "mean_absolute_difference_in_changes_between_members_as_percent_of_their_mean_size": 12.6}, "ωB97M-V in C-PCM against ωB97M-V": {"on_each_member's_sign": {"agree": 0, "disagree": 1, "too_close_to_tell": 1}, "on_each_pair's_order": {"agree": 1, "disagree": 0}, "mean_difference": -41.5, "mean_absolute_difference_as_percent_of_the_mean_size": 252.6, "mean_absolute_difference_in_changes_between_members_as_percent_of_their_mean_size": 8.5}}}]}